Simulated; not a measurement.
{"what": "the Ge 2p XPS line, atom by atom", "series": ["the Ge 2p line in this stack, by the atom's bonds and depth, with typical atoms of the commonest and the most unlike bondings", "the Ge 2p line of Ge in each bonding at an interface, from that of the Ge there, by the stack"], "stack": "SiO₂ on Ge(001)", "model": "The clean cell has 201 atoms and is 11.4 × 11.4 Å in the plane. It repeats 17 Å of Ge and 12 Å of amorphous SiO₂, with no vacuum. In the plane the Ge has r²SCAN's lattice constant (a = 5.677 Å). The film is one small, fully bonded network of about 2.2 g/cm³, which stands in for the glass. The channel's atoms with one, two and three bonds to O number 2, 5 and 0 at interface 1, and 2, 6 and 0 at interface 2. The cell is one of 48 networks that were annealed by switching bonds under a model of springs, with four H atoms on chosen sorts of site. The learned potential PET-MAD relaxed the lowest, and r²SCAN chose among eight for a low energy, a clean gap, a small field in the channel and a usual density. The cell was aged until 47 anneals and pushes with PET-MAD proposed nothing that r²SCAN put 0.01 eV lower. r²SCAN then relaxed its atoms and its period. A real interface has many local structures, and this is only one.", "method": "XPS binding energies by ΔSCF in VASP 6.6.1, with plane waves to 420 eV and PAW potentials, in the screened hybrid HSE06, the meta-GGA r²SCAN and the GGA PBEsol, each self-consistent. A binding energy is the total energy with one core electron taken from one atom, less the ground state's, with the atoms held. The valence electrons relax about the hole. The hole is spherical and has no spin, and the other core electrons are frozen, so there are no multiplets, spin–orbit splittings, satellites or widths. The structures were relaxed beforehand in our DFT code's HSE06. The runs have the one k-point (¼, ¼, ¼). The electron leaves the cell, and the hole's periodic images are removed by this study's own solution of Komsa and Pasquarello's model, with the layers' calculated optical permittivities. That leaves a lone hole at its nearest interface, with the thick layer on each side going on for ever, and with any layer of under 8.5 Å between them as it is. No layer has free carriers. The PAW files are Ge_d_GW, H, O and Si_GW. VASP's warning from BRMIX comes once, as a charged cell's run starts from neutral atoms' densities, and is harmless there. Where mixing didn't settle, a run went on by direct minimisation, and any error from FEXCP is that first try's.", "known_errors": "Against measurements, this study's HSE06 values (r²SCAN's at metals) were off on average by 0.32 eV (28.4%) in 55 shifts of atoms at interfaces or defects (with the right sign in 50 of the 51 of 0.3 eV or more), 0.33 eV (12.1%) in 16 shifts between layers (with the right sign in 16 of the 16 of 0.3 eV or more) and 0.42 eV (42% of a typical shift of 1 eV) in 38 lines counted from another element's or from a metal's Fermi level. Our marks are 25% with nine right signs in ten for each of the first two groups, and 0.5 eV for the third. By those, the first misses. Without GeO₂'s values, whose miss led us to change Ge's PAW file, the first group was 0.29 eV (26.6%) off, and the first misses. 49 more measured values have no calculated one. A measured peak's assignment to a bonding is itself often inferred, and some were measured on another shell, as Ga's and Ge's 3d. Of the shifts in the first two groups, Ge's 5 were 0.70 eV (39%) off, too small. As a test of the frozen core, HSE06's shifts between gas molecules were set against all-electron ΔSCF in PySCF: Ge 2p was, on average over 4 shifts, 0.04 eV (1%) too large. In r²SCAN, a cell of twice the area moved six shifts in three clean stacks by up to 0.04 eV (4% of a shift of 1 eV), and a 4 × 4 mesh of k-points by up to 0.01. A shift between two layers includes this model's interface dipole. Its error can only be judged from the band offsets, which have the functional's own error too.", "conventions": "A shift is positive where the binding energy is higher, and counts from a layer's mean line in the clean stack: Ge 2p from that of the Ge. A mean line is that of the layer's regular inner atoms, with their mean initial state and the mean screening of up to three of them. A shift's initial-state part is that of the core's Kohn–Sham level in the ground state, and its final-state part is the rest, which comes from how the hole is screened. Each binding energy is calculated as a difference from the same line in a gas. A shift uses no measured value. The valence edge of Ge is its bulk's, at the layer's middle in the clean stack, in each functional's own bands, and a crystal's includes spin–orbit coupling. Its distance from this cell's last filled level is our DFT code's, with r²SCAN's for PBEsol. A measurement from the Fermi level is higher by that level's height over the edge. An IAO charge is an atom's charge in our DFT code's intrinsic atomic orbitals, in HSE06, without the hole. Atoms keep their numbers in the clean stack. A depth counts from the plane that divides two layers, which an interface's own atoms can lie on either side of. Both interfaces are Ge(001) under SiO₂.", "mean_lines": [{"line": "Ge 2p", "layer": "Ge", "inner_atoms": 64, "of_which_a_hole_counts_in_the_mean": 1, "shift_eV": "the zero", "Ge 2p binding energy from the valence edge of Ge, less that of gaseous GeH₄ from the vacuum, eV": {"HSE06": -7.51, "r²SCAN": -7.43, "PBEsol": -7.21}, "standard_deviation_of_their_initial_state_shifts_in_PBEsol_eV": 0.05, "slope_of_the_layer's_initial_state_shifts_along_z_in_PBEsol_eV_per_nm": 0.02, "part of the line that is screening by the other layers, in the continuum model, eV": 0.02}], "atoms_with_a_hole": [{"atom": "Ge86", "place": "1.9 Å into the Ge from interface 1", "bonds_angstrom": {"Ge94": 2.435, "Ge89": 2.472, "Ge78": 2.477, "Ge73": 2.488}, "iao_charge": -0.1, "Ge 2p shift, eV": {"HSE06": -0.02, "r²SCAN": -0.03, "PBEsol": -0.05}, "parts_of_PBEsol's_shift_eV": {"initial_state": -0.06, "final_state": 0.01}}, {"atom": "Ge91", "place": "0.9 Å into the Ge from interface 1", "bonds_angstrom": {"O172": 1.784, "Ge88": 2.424, "Ge81": 2.466, "Ge92": 2.502}, "iao_charge": 0.51, "Ge 2p shift, eV": {"HSE06": 0.41, "r²SCAN": 0.39, "PBEsol": 0.33}, "parts_of_PBEsol's_shift_eV": {"initial_state": 0.03, "final_state": 0.3}}, {"atom": "Ge92", "place": "0.7 Å into the Ge from interface 1", "bonds_angstrom": {"H97": 1.527, "Ge83": 2.443, "Ge84": 2.449, "Ge91": 2.502}, "iao_charge": 0.08, "Ge 2p shift, eV": {"HSE06": 0.0, "r²SCAN": 0.0, "PBEsol": -0.05}, "parts_of_PBEsol's_shift_eV": {"initial_state": -0.16, "final_state": 0.11}}, {"atom": "Ge94", "place": "0.7 Å into the Ge from interface 1", "bonds_angstrom": {"H98": 1.53, "O173": 1.776, "Ge86": 2.435, "Ge85": 2.446}, "iao_charge": 0.61, "Ge 2p shift, eV": {"HSE06": 0.54, "r²SCAN": 0.53, "PBEsol": 0.43}, "parts_of_PBEsol's_shift_eV": {"initial_state": -0.04, "final_state": 0.47}}, {"atom": "Ge89", "place": "0.6 Å into the Ge from interface 1", "bonds_angstrom": {"O171": 1.756, "O137": 1.777, "Ge83": 2.47, "Ge86": 2.472}, "iao_charge": 0.94, "Ge 2p shift, eV": {"HSE06": 0.91, "r²SCAN": 0.88, "PBEsol": 0.76}, "parts_of_PBEsol's_shift_eV": {"initial_state": 0.15, "final_state": 0.61}}, {"atom": "Ge8", "place": "0.6 Å into the Ge from interface 2", "bonds_angstrom": {"O145": 1.8, "Si100": 2.375, "Ge14": 2.442, "Ge11": 2.54}, "iao_charge": 0.43, "Ge 2p shift, eV": {"HSE06": 0.36, "r²SCAN": 0.34, "PBEsol": 0.28}, "parts_of_PBEsol's_shift_eV": {"initial_state": -0.09, "final_state": 0.37}}, {"atom": "Ge46", "place": "8.0 Å into the Ge from interface 2", "bonds_angstrom": {"Ge37": 2.444, "Ge54": 2.452, "Ge40": 2.457, "Ge55": 2.467}, "iao_charge": 0.0, "Ge 2p shift, eV": {"HSE06": 0.0, "r²SCAN": 0.0, "PBEsol": 0.0}, "parts_of_PBEsol's_shift_eV": {"initial_state": 0.0, "final_state": 0.0}}], "agreement_of_the_functionals_on_those_shifts": {"margin": 0.1, "all methods": {"on_each_atom's_sign": {"agree": 4, "disagree": 0, "too_close_to_tell": 3}, "on_each_pair's_order": {"agree": 16, "disagree": 0, "too_close_to_tell": 5}}, "r²SCAN against HSE06": {"on_each_atom's_sign": {"agree": 4, "disagree": 0, "too_close_to_tell": 3}, "on_each_pair's_order": {"agree": 17, "disagree": 0, "too_close_to_tell": 4}, "mean_difference": -0.0129, "mean_absolute_difference_as_percent_of_the_mean_size": 4.0, "mean_absolute_difference_in_changes_between_atoms_as_percent_of_their_mean_size": 3.3}, "PBEsol against HSE06": {"on_each_atom's_sign": {"agree": 4, "disagree": 0, "too_close_to_tell": 3}, "on_each_pair's_order": {"agree": 16, "disagree": 0, "too_close_to_tell": 5}, "mean_difference": -0.0714, "mean_absolute_difference_as_percent_of_the_mean_size": 22.3, "mean_absolute_difference_in_changes_between_atoms_as_percent_of_their_mean_size": 15.0}}, "PBEsol's initial-state shifts of all the Ge atoms, with no hole": [{"layer": "Ge", "bonded_to": "four Ge", "atoms": 80, "mean_eV": -0.02, "range_eV": [-0.27, 0.07]}, {"layer": "Ge", "bonded_to": "three Ge and one H", "atoms": 2, "mean_eV": -0.17, "range_eV": [-0.19, -0.16]}, {"layer": "Ge", "bonded_to": "three Ge and one O", "atoms": 2, "mean_eV": 0.02, "range_eV": [0.02, 0.03]}, {"layer": "Ge", "bonded_to": "two Ge, one H and one O", "atoms": 1, "mean_eV": -0.04}, {"layer": "Ge", "bonded_to": "two Ge and two O", "atoms": 10, "mean_eV": 0.12, "range_eV": [-0.04, 0.36]}, {"layer": "Ge", "bonded_to": "two Ge, one O and one Si", "atoms": 1, "mean_eV": -0.09}], "median minutes for one hole on 32 CPUs, with each functional starting from the last one's orbitals": {"PBEsol": 6.1, "r²SCAN": 7.2, "HSE06": 47.7}, "run_times": ["single points of the ground state in VASP, in PBEsol, then r²SCAN, then HSE06 (201 atoms): 5,835 s on 32 vCPUs (AMD EPYC).", "single points with a core hole in VASP, in PBEsol, then r²SCAN, then HSE06, 7 runs (201 atoms): 3,055 to 4,652 s each on 32 vCPUs (AMD EPYC, Intel Xeon)."]}